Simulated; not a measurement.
{"material": "amorphous Si₇₅Sc₂₅ oxide", "family": "silicate, aluminate and oxynitride glasses", "design": {"Al": 0, "Mg": 0, "Sr": 0, "La": 0, "Y": 0, "Sc": 25, "Ta": 0, "Ti": 0, "nitrogen": 0}, "nominal_atomic_percent": {"Si": 26.09, "Sc": 8.7, "O": 65.22}, "method": "One small cell of this glass, which a learned potential quenched from the melt. r²SCAN in the DFT code relaxed the atoms without spin, in a cell whose volume the potential had set, and HSE06 was run on the result. A gap lies between a cell's highest filled and lowest empty levels at Γ, so tail and defect states count. The formation energy is from the elements' crystals and O₂ and N₂ molecules, with no correction. The quench is many orders of magnitude faster than any real melt's, and the glass has no hydrogen or pores, so a deposited film may be denser or lighter. This composition may crystallise or unmix when it is really melted.", "check_against_measurements": "None of these values has been checked against measurements.", "atoms_in_the_cell": {"O": 54, "Sc": 8, "Si": 21}, "shows_crystalline_order": false, "formation_energy_ev_per_atom": -3.102, "r2scan_gap_ev": 4.536, "hse06_gap_ev": 5.876, "relaxation": {"converged": true, "steps": 9, "energy_change_ev": -0.133, "largest_force_left_ev_per_angstrom": 0.049}, "structure_from_the_learned_potential": {"cubic_cell_side_angstrom": 10.641, "positions_angstrom": {"O": [[0.913, 0.835, 1.916], [2.471, 2.251, 8.143], [1.875, 10.435, 4.354], [1.413, 10.239, 10.142], [1.261, 6.171, 7.659], [1.863, 2.481, 3.872], [3.216, 0.986, 0.746], [8.0, 8.112, 0.569], [0.83, 5.279, 2.008], [9.829, 6.542, 3.627], [0.278, 3.623, 8.106], [7.086, 7.391, 6.997], [4.162, 9.389, 10.346], [5.041, 2.679, 7.902], [4.237, 7.42, 3.241], [8.761, 0.056, 6.092], [6.412, 4.925, 7.666], [6.625, 4.019, 3.154], [2.753, 7.911, 8.764], [4.921, 10.053, 2.082], [1.119, 4.275, 5.713], [10.317, 0.882, 4.075], [8.007, 2.19, 4.593], [5.37, 7.494, 8.961], [4.943, 6.067, 5.683], [7.339, 5.699, 5.171], [9.352, 4.024, 3.258], [7.389, 9.247, 8.969], [4.427, 5.006, 1.833], [9.648, 5.52, 6.718], [3.047, 4.898, 3.964], [9.924, 9.029, 2.468], [4.796, 9.531, 4.851], [3.786, 0.672, 6.633], [6.896, 7.109, 2.749], [5.708, 0.895, 0.047], [5.42, 9.474, 7.363], [6.454, 6.019, 0.409], [0.972, 2.142, 10.26], [0.241, 0.808, 8.113], [8.88, 5.787, 1.355], [6.25, 0.808, 5.821], [4.839, 4.467, 9.787], [8.488, 0.041, 0.398], [7.535, 10.31, 3.741], [3.819, 6.739, 0.209], [3.473, 3.142, 5.85], [10.256, 8.463, 5.057], [1.521, 7.73, 3.192], [2.528, 7.888, 6.049], [0.85, 9.04, 7.587], [9.846, 9.14, 9.485], [7.153, 3.151, 9.456], [8.139, 2.088, 2.02]], "Sc": [[5.853, 8.858, 3.234], [2.666, 6.067, 2.396], [9.112, 0.195, 2.47], [7.372, 1.788, 0.173], [8.904, 6.809, 5.578], [5.444, 5.564, 3.73], [10.621, 10.315, 5.794], [2.994, 8.626, 4.351]], "Si": [[0.43, 4.888, 7.051], [10.6, 8.022, 3.494], [1.653, 0.911, 0.452], [3.724, 2.218, 7.131], [7.956, 3.152, 3.28], [7.674, 0.67, 5.074], [1.212, 1.045, 3.543], [6.357, 8.416, 8.082], [1.866, 7.668, 7.461], [4.012, 7.93, 9.733], [9.953, 5.308, 2.488], [6.333, 5.942, 6.437], [4.926, 5.486, 0.394], [0.952, 2.266, 8.63], [8.417, 9.283, 10.21], [2.369, 3.737, 4.821], [7.574, 6.739, 1.311], [5.895, 3.796, 8.712], [0.432, 9.97, 8.891], [4.533, 0.017, 0.656], [5.054, 10.447, 6.156]]}}, "structure_relaxed_by_dft": {"cubic_cell_side_angstrom": 10.641, "positions_angstrom": {"O": [[0.936, 0.85, 1.952], [2.449, 2.297, 8.054], [1.801, 10.43, 4.419], [1.399, 10.229, 10.214], [1.212, 6.189, 7.738], [1.787, 2.462, 3.967], [3.264, 0.893, 0.853], [7.954, 8.108, 0.544], [0.828, 5.284, 1.974], [9.843, 6.516, 3.635], [0.256, 3.645, 8.231], [7.111, 7.358, 6.944], [4.218, 9.43, 10.232], [5.043, 2.676, 7.942], [4.214, 7.464, 3.247], [8.779, 0.128, 6.145], [6.331, 4.939, 7.658], [6.659, 4.047, 3.084], [2.785, 7.917, 8.747], [5.201, 10.02, 1.91], [1.207, 4.241, 5.857], [10.243, 0.827, 4.061], [7.984, 2.236, 4.598], [5.402, 7.475, 8.906], [4.968, 6.106, 5.604], [7.353, 5.606, 5.172], [9.38, 3.992, 3.207], [7.392, 9.25, 8.911], [4.384, 5.045, 1.836], [9.659, 5.451, 6.705], [2.985, 4.888, 3.969], [9.892, 8.999, 2.459], [4.722, 9.631, 4.776], [3.808, 0.668, 6.667], [6.893, 7.116, 2.755], [5.662, 1.007, 10.526], [5.439, 9.405, 7.247], [6.455, 5.985, 0.43], [1.116, 2.155, 10.31], [0.245, 0.835, 8.218], [8.882, 5.804, 1.358], [6.262, 0.836, 5.843], [4.803, 4.486, 9.802], [8.419, 0.037, 0.372], [7.562, 10.316, 3.808], [3.866, 6.801, 0.195], [3.576, 3.13, 5.798], [10.197, 8.443, 5.058], [1.503, 7.743, 3.208], [2.456, 7.848, 6.057], [0.85, 9.065, 7.633], [9.837, 9.138, 9.505], [7.152, 3.227, 9.487], [8.119, 2.055, 2.017]], "Sc": [[5.828, 8.841, 3.235], [2.628, 6.066, 2.427], [9.037, 0.145, 2.46], [7.344, 1.823, 0.155], [8.902, 6.71, 5.546], [5.464, 5.554, 3.678], [10.587, 10.273, 5.787], [2.963, 8.618, 4.38]], "Si": [[0.438, 4.871, 7.135], [10.578, 8.015, 3.498], [1.709, 0.891, 0.516], [3.756, 2.226, 7.116], [7.964, 3.151, 3.251], [7.692, 0.725, 5.102], [1.149, 1.033, 3.587], [6.384, 8.388, 8.012], [1.838, 7.665, 7.49], [4.061, 7.942, 9.691], [9.959, 5.302, 2.468], [6.323, 5.915, 6.396], [4.914, 5.514, 0.4], [0.989, 2.285, 8.69], [8.381, 9.281, 10.189], [2.381, 3.712, 4.865], [7.566, 6.737, 1.317], [5.872, 3.823, 8.739], [0.434, 9.981, 8.945], [4.621, 0.022, 0.567], [5.059, 10.465, 6.114]]}}, "run_times": ["a learned potential's quench at 7 K/ps in LAMMPS, 4 melts to a run, 4 runs (397 to 402 atoms): 2,736 to 2,827 s each on 4 vCPUs (Intel Xeon).", "a learned potential's quench of 6 small cells in LAMMPS (78 atoms): 207 s on 4 vCPUs (AMD EPYC).", "r²SCAN relaxation, 6 runs (78 to 83 atoms): 25 to 182 s each on 16 vCPUs (AMD EPYC, Intel Xeon).", "r²SCAN single point, 6 runs (78 to 83 atoms): 8 to 9 s each on 16 vCPUs (AMD EPYC, Intel Xeon).", "HSE06 single point, 6 runs (78 to 83 atoms): 13 to 22 s each on 16 vCPUs (AMD EPYC, Intel Xeon)."]}